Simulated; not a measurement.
{"property": "how strain changes a point defect's energies", "host": "quartz-type GeO2", "formula": "GeO2", "defect": "an interstitial H", "symbol": "H_i", "method": "Plane-wave PAW DFT, in a supercell of 126 sites with one k-point away from Γ, Gaussian smearing of 0.01 eV and no symmetry, at 0 K and without vibrations, dispersion or spin–orbit coupling. Each charge starts from its own lowest site, structure and spin, which a search of many sites, rebonded shapes and random moves had found in r²SCAN and HSE06, without strain and with an older build. HSE06 relaxed the atoms to 0.005 eV/Å without strain, and to 0.01 at each strain of the series. DD-r²SCAN and r²SCAN each moved the atoms again, without strain. Each method has its own lattice and elastic constants, and its cutoff's middle is 510 eV in HSE06, 570 eV in DD-r²SCAN and 570 eV in r²SCAN. DD-r²SCAN is a dielectric-dependent global hybrid on r²SCAN, whose 33.9% of exact exchange is the inverse of r²SCAN's optical permittivity. Each relaxed cell was searched for lower electronic states. A strained one starts from the unstrained structure and magnetic order, so another form may come lower under strain. Dipoles come from the stress less the perfect supercell's, averaged over the defect's own symmetry. Charged formation energies have Kumagai and Oba's correction, with r²SCAN's static permittivity and its slope in the strain. Their dipoles take the band edge's own slope, in place of the program's estimated offset.", "known_error": "Against measurements, and as a share of their mean size, HSE06 missed the volumes of 12 dopants in Si, Ge, GaAs and diamond by 20% on average, the pressure shifts of 16 levels in Si, Ge, GaAs and InP by 19%, and the traceless dipoles of 6 defects in Si and diamond by 26%, with every clear sign right. Most of those levels' shifts are largely the band's own. No other host was checked, and so no oxide or nitride.", "definitions": "Strain and stress are positive in tension. The conventional cell's a lies along x and its b in the plane of x and y, and tensors are listed as xx, yy, zz, yz, xz and xy. The elastic dipole is minus the formation energy's slope in the strain, with the atoms' chemical potentials fixed. The relaxation volume is that energy's slope in the pressure, where 1 Å³ is 6.24 meV/GPa. It's the crystal's change of volume at a fixed number of sites. An atom's listed neighbours are only its nearest, and may leave out bonds that are over about a tenth longer. A charged defect's values depend on where its electrons go, and have the Fermi level tied to the valence band's top unless they name the conduction band. Where a strain splits either edge, dipoles and slopes take its mean, while the series takes the highest valence state and the lowest conduction one. Under biaxial strain the crystal is a film on the named plane with a free face, and under uniaxial stress a bar along the named direction with free sides, both by linear elasticity. Slopes are for the printed orientation under each equivalent plane or direction. The series takes at each sign the one that lowers the energy most, as if the defect could turn. The values hold only for the printed form and its copies under the host's symmetry. Any form on an unlike site or along an unlike bond wasn't strained, though it can lie close in energy and have slopes of the other sign.", "notes": ["By the search it can also take the charge -1, at which it wasn't strained."], "host_crystal": {"space_group": "P3_121", "a_b_c_Å": {"HSE06": [5.066, 5.066, 5.698], "DD-r²SCAN": [4.996, 4.996, 5.633], "r²SCAN": [4.987, 4.987, 5.675]}, "volume_per_atom_Å3": {"HSE06": 14.07, "DD-r²SCAN": 13.53, "r²SCAN": 13.58}, "bulk_modulus_GPa": {"HSE06": 37, "DD-r²SCAN": 39, "r²SCAN": 40}, "elastic_constants_in_HSE06_GPa": {"C11": 62, "C12": 19, "C13": 22, "C14": -3, "C24": 3, "C33": 99, "C44": 37, "C56": -3, "C66": 22}, "band_gap_eV": {"HSE06": 5.51, "DD-r²SCAN": 7.84, "r²SCAN": 4.22}, "gap_under_pressure_meV_per_GPa": {"HSE06": 56.0, "DD-r²SCAN": 51.3, "r²SCAN": 41.7}, "dipole_to_add_per_unit_charge_for_the_conduction_band_in_HSE06_eV": [2.2, 2.2, 1.5, 0.0, 0.0, 0.0]}, "states": [{"charge": 1, "net_spin_μB": 0, "structure_in_HSE06": {"point_group_within_0.1_Å": "1", "in_words": "One H lies between the sites, with 1 O at 0.98 Å. The host's other largest moves are O by 0.35 Å.", "nearest_atoms_Å": ["H 0.00 0.00 0.00", "O 0.85 0.48 0.14"]}, "Bader_charges_and_volumes_in_HSE06": "H +0.66 e and 1.9 Å³; the perfect host's Ge +2.60 e and 7.5 Å³; the perfect host's O -1.30 e and 17.3 Å³", "elastic_dipole_eV": {"HSE06": [-1.0, -0.3, 1.2, 0.2, -0.8, -1.2], "DD-r²SCAN": [-1.0, -0.4, 1.5, 0.2, -0.9, -1.2], "r²SCAN": [-1.0, -0.3, 1.6, 0.2, -0.8, -1.3]}, "relaxation_volume_Å3": {"HSE06": -1.3, "DD-r²SCAN": -1.2, "r²SCAN": -1.1}, "relaxation_volume_with_the_Fermi_level_at_the_conduction_band_Å3": {"HSE06": 7.6, "DD-r²SCAN": 7.0, "r²SCAN": 5.5}, "slopes_of_the_formation_energy": {"meV_per_%_of_biaxial_strain": {"(0 0 1)": {"HSE06": 19, "DD-r²SCAN": 20, "r²SCAN": 21}}, "meV_per_%_of_strain_under_uniaxial_stress": {"[1 0 0]": {"HSE06": 11, "DD-r²SCAN": 11, "r²SCAN": 12}, "[1 1 0]": {"HSE06": 19, "DD-r²SCAN": 19, "r²SCAN": 20}, "[0 1 0]": {"HSE06": -9, "DD-r²SCAN": -8, "r²SCAN": -10}}}}], "agreement_of_the_methods": "Each of the defect's volumes and slopes has 3 methods. Of the 6 that aren't close to zero, they agree on every sign, and their range is a median 13% of the largest size.", "series_in_HSE06": {"hydrostatic_pressure": {"volume_change_%": [-1.5, 0.0, 1.5], "pressure_GPa": [0.57, 0.0, -0.55], "band_gap_eV": [5.543, 5.513, 5.48], "charge_+1": {"change_in_formation_energy_meV": [-4, 0, 4], "the_same_at_the_conduction_band_meV": [26, 0, -29], "mean_distance_from_H_to_its_1_nearest_O_Å": [0.985, 0.984, 0.983]}}, "biaxial_strain_on_(0 0 1)": {"strain_%": [-2.0, -1.0, 0.0, 1.0, 2.0], "stress_GPa": [-1.51, -0.73, 0.0, 0.7, 1.36], "volume_change_per_unit_strain": 1.55, "band_gap_eV": [5.557, 5.546, 5.513, 5.474, 5.432], "rise_of_the_valence_top_beyond_its_mean_slope_meV": [26, 3, 0, 0, 0], "charge_+1": {"change_in_formation_energy_meV": [-16, -16, 0, 16, 29], "the_same_at_the_conduction_band_meV": [28, 17, 0, -23, -52], "mean_distance_from_H_to_its_1_nearest_O_Å": [0.988, 0.986, 0.984, 0.982, 0.98]}}, "uniaxial_stress_along_[1 0 0]_unless_another_is_named": {"strain_%": [-1.0, 0.0, 1.0], "stress_GPa": [-0.52, 0.0, 0.54], "volume_change_per_unit_strain": 0.58, "band_gap_eV": [5.525, 5.513, 5.498], "charge_+1": {"direction": ["[1 1 0]", null, "[0 1 0]"], "change_in_formation_energy_meV": [-18, 0, -9], "the_same_at_the_conduction_band_meV": [-6, 0, -24], "mean_distance_from_H_to_its_1_nearest_O_Å": [0.985, 0.984, 0.985]}}}, "run_times": ["HSE06 relaxation and search for lower states of the perfect supercell, in the DFT code (126 atoms): 28 s on one H200.", "HSE06 relaxation and search for lower states, in the DFT code (127 atoms): 25 s on one H200.", "HSE06 relaxations and searches for lower states under strain of the perfect supercell, in the DFT code, 4 runs (126 atoms): 42 to 70 s each on one H200.", "HSE06 relaxations and searches for lower states under strain, in the DFT code (127 atoms): 161 s on one H200.", "DD-r²SCAN relaxation and search for lower states of the perfect supercell, in the DFT code (126 atoms): 34 s on one H200.", "DD-r²SCAN relaxation and search for lower states, in the DFT code (127 atoms): 45 s on one H200.", "r²SCAN relaxation and search for lower states of the perfect supercell, in the DFT code (126 atoms): 163 s on 8 vCPUs (AMD EPYC).", "r²SCAN relaxation and search for lower states, in the DFT code (127 atoms): 139 s on 8 vCPUs (AMD EPYC)."]}